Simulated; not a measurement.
{"series": "Selective deposition: each precursor on a layer of aniline on hydroxylated monoclinic ZrO₂(-111), with 4.5 bridging OH per nm²", "what_changes": "the precursor", "about": "These values are gathered from the members' own records, and the series may have further members that aren't given here. A pair of members is compared in the methods that have both. The methods disagree on it if two put it in opposite orders, each by more than any stated margin, and it's otherwise too close to tell if one is within that margin. Signs are counted likewise. A percentage is null where the mean size is within the margin. Agreement between methods doesn't show that they're right.", "quantities": [{"quantity": "the whole precursor's adsorption energy on the full layer, in eV", "methods_and_checks": ["Plane-wave PAW DFT on slabs in the DFT code. Learned potentials proposed the structures, r²SCAN+rVV10 converged them, and any other method is a single point on those. Energies have no zero-point terms. Each member has the fastest of its searched reactions, by transition-state theory at 250 °C and 10 Pa, so the sort can change along the series. A product can fall back until its by-product leaves, or until a further step uses it up, which is assumed to take a second. An H atom that splits off an arriving molecule on a metal is assumed not to return. The layer is one packing in a small periodic cell, on an ideal slab, and a missing molecule repeats in every cell. A real layer has a range of gaps, and boundaries and dirt, and can spread aside to make room. A co-reactant can also change it, as by hydrolysing a silane's remaining ligands. So these numbers don't say whether a real film grows. No barrier in a layer has been checked against a measurement. Forty cases on layers were searched again, from another seed and with twice the effort. In r²SCAN+rVV10, 76 bound states moved by 0.06 eV on average (5% of the binding), and three were lower by 0.2 to 0.9 eV. 126 reactions' tops moved by 0.15 eV (13% of their mean distance from the gas's level): 12 were lower by 0.2 to 1.3 eV, and 14 higher by 0.2 to 1.0. So the fastest rate at 250 °C moved over a hundredfold on 17 of 75 faces. Both searches share their potentials and their rules for sites, and can miss the same path. These are calculated steps on ideal slabs, and no forecast of whether or where a film grows, even where the methods agree. A rule that we built on such steps called 22 of 50 published cases of selective deposition rightly (44%), where always saying “no selectivity” gets 25."], "members": [{"member": "Hf(NMe₂)₄ [tetrakis(dimethylamido)hafnium]", "note": "It binds more strongly beyond a barrier to its entry.", "r²SCAN+rVV10": -0.99, "rev-vdW-DF2": -0.83, "optB88-vdW": -1.23, "HSE06-D3(BJ)": -1.13, "ωB97M-V": -1.08}, {"member": "HfCl₄ [hafnium tetrachloride]", "r²SCAN+rVV10": -1.58, "rev-vdW-DF2": -1.23, "optB88-vdW": -1.47, "HSE06-D3(BJ)": -1.93, "ωB97M-V": -2.01}, {"member": "MoCl₅ [molybdenum pentachloride]", "r²SCAN+rVV10": -2.14, "rev-vdW-DF2": -1.5, "optB88-vdW": -1.85, "HSE06-D3(BJ)": -2.68}, {"member": "MoO₂Cl₂ [dichlorodioxomolybdenum]", "r²SCAN+rVV10": -2.2, "rev-vdW-DF2": -1.83, "optB88-vdW": -2.0, "HSE06-D3(BJ)": -2.31}, {"member": "Ru(tmm)(CO)₃ [tricarbonyl(trimethylenemethane)ruthenium]", "r²SCAN+rVV10": -0.88, "rev-vdW-DF2": -0.71, "optB88-vdW": -0.99, "HSE06-D3(BJ)": -0.9, "ωB97M-V": -0.92}, {"member": "Zr(NMe₂)₄ [tetrakis(dimethylamido)zirconium]", "r²SCAN+rVV10": -0.99, "rev-vdW-DF2": -0.84, "optB88-vdW": -1.24, "HSE06-D3(BJ)": -1.13, "ωB97M-V": -1.09}]}, {"quantity": "the energy of the fastest reaction's top on the full layer, from the reactants, in eV", "methods_and_checks": ["Plane-wave PAW DFT on slabs in the DFT code. Learned potentials proposed the structures, r²SCAN+rVV10 converged them, and any other method is a single point on those. Energies have no zero-point terms. Each member has the fastest of its searched reactions, by transition-state theory at 250 °C and 10 Pa, so the sort can change along the series. A product can fall back until its by-product leaves, or until a further step uses it up, which is assumed to take a second. An H atom that splits off an arriving molecule on a metal is assumed not to return. The layer is one packing in a small periodic cell, on an ideal slab, and a missing molecule repeats in every cell. A real layer has a range of gaps, and boundaries and dirt, and can spread aside to make room. A co-reactant can also change it, as by hydrolysing a silane's remaining ligands. So these numbers don't say whether a real film grows. No barrier in a layer has been checked against a measurement. Forty cases on layers were searched again, from another seed and with twice the effort. In r²SCAN+rVV10, 76 bound states moved by 0.06 eV on average (5% of the binding), and three were lower by 0.2 to 0.9 eV. 126 reactions' tops moved by 0.15 eV (13% of their mean distance from the gas's level): 12 were lower by 0.2 to 1.3 eV, and 14 higher by 0.2 to 1.0. So the fastest rate at 250 °C moved over a hundredfold on 17 of 75 faces. Both searches share their potentials and their rules for sites, and can miss the same path. These are calculated steps on ideal slabs, and no forecast of whether or where a film grows, even where the methods agree. A rule that we built on such steps called 22 of 50 published cases of selective deposition rightly (44%), where always saying “no selectivity” gets 25."], "members": [{"member": "Hf(NMe₂)₄ [tetrakis(dimethylamido)hafnium]", "note": "O–H* + Hf(NMe₂)₄ → O–Hf(NMe₂)₃* + HNMe₂. Its top is a constrained structure, and no saddle. Somewhere on its path inhibitors have moved across the face, with no barrier calculated for that. Somewhere on its path other bonds changed too, or an inhibitor was pushed up.", "r²SCAN+rVV10": -0.63, "rev-vdW-DF2": -0.5, "optB88-vdW": -0.92, "HSE06-D3(BJ)": -0.8, "ωB97M-V": -0.59}, {"member": "HfCl₄ [hafnium tetrachloride]", "note": "O–H* + HfCl₄ → O–HfCl₃* + HCl. Somewhere on its path other bonds changed too, or an inhibitor was pushed up.", "r²SCAN+rVV10": -1.72, "rev-vdW-DF2": -1.38, "optB88-vdW": -1.64, "HSE06-D3(BJ)": -2.01, "ωB97M-V": -2.08}, {"member": "MoCl₅ [molybdenum pentachloride]", "note": "O–H* + MoCl₅ → O–MoCl₄* + HCl. Its top is a constrained structure, and no saddle. Somewhere on its path inhibitors have moved across the face, with no barrier calculated for that. Somewhere on its path other bonds changed too, or an inhibitor was pushed up.", "r²SCAN+rVV10": -0.83, "rev-vdW-DF2": -0.26, "optB88-vdW": -0.58, "HSE06-D3(BJ)": -1.41}, {"member": "MoO₂Cl₂ [dichlorodioxomolybdenum]", "note": "O–H* + MoO₂Cl₂ → O–MoO₂Cl* + HCl. Its top is a constrained structure, and no saddle. Somewhere on its path inhibitors have moved across the face, with no barrier calculated for that. Its products apart lie higher still.", "r²SCAN+rVV10": -0.55, "rev-vdW-DF2": -0.35, "optB88-vdW": -0.55, "HSE06-D3(BJ)": -0.71}, {"member": "Ru(tmm)(CO)₃ [tricarbonyl(trimethylenemethane)ruthenium]", "note": "[C₆H₆N]* + Ru(tmm)(CO)₃ → [C₆H₆N]Ru(tmm)(CO)₂* + CO, where the inhibitor's group is in square brackets.", "r²SCAN+rVV10": 1.16, "rev-vdW-DF2": 1.31, "optB88-vdW": 0.94, "HSE06-D3(BJ)": 1.07, "ωB97M-V": 0.93}, {"member": "Zr(NMe₂)₄ [tetrakis(dimethylamido)zirconium]", "note": "O–H* + Zr(NMe₂)₄ → O–Zr(NMe₂)₃* + HNMe₂. Its top is a constrained structure, and no saddle. Somewhere on its path inhibitors have moved across the face, with no barrier calculated for that.", "r²SCAN+rVV10": -0.72, "rev-vdW-DF2": -0.43, "optB88-vdW": -0.86, "HSE06-D3(BJ)": -0.88, "ωB97M-V": -0.78}]}, {"quantity": "the whole precursor's adsorption energy on the layer with one molecule missing, in eV", "methods_and_checks": ["Plane-wave PAW DFT on slabs in the DFT code. Learned potentials proposed the structures, r²SCAN+rVV10 converged them, and any other method is a single point on those. Energies have no zero-point terms. Each member has the fastest of its searched reactions, by transition-state theory at 250 °C and 10 Pa, so the sort can change along the series. A product can fall back until its by-product leaves, or until a further step uses it up, which is assumed to take a second. An H atom that splits off an arriving molecule on a metal is assumed not to return. The layer is one packing in a small periodic cell, on an ideal slab, and a missing molecule repeats in every cell. A real layer has a range of gaps, and boundaries and dirt, and can spread aside to make room. A co-reactant can also change it, as by hydrolysing a silane's remaining ligands. So these numbers don't say whether a real film grows. No barrier in a layer has been checked against a measurement. Forty cases on layers were searched again, from another seed and with twice the effort. In r²SCAN+rVV10, 76 bound states moved by 0.06 eV on average (5% of the binding), and three were lower by 0.2 to 0.9 eV. 126 reactions' tops moved by 0.15 eV (13% of their mean distance from the gas's level): 12 were lower by 0.2 to 1.3 eV, and 14 higher by 0.2 to 1.0. So the fastest rate at 250 °C moved over a hundredfold on 17 of 75 faces. Both searches share their potentials and their rules for sites, and can miss the same path. These are calculated steps on ideal slabs, and no forecast of whether or where a film grows, even where the methods agree. A rule that we built on such steps called 22 of 50 published cases of selective deposition rightly (44%), where always saying “no selectivity” gets 25."], "members": [{"member": "Hf(NMe₂)₄ [tetrakis(dimethylamido)hafnium]", "r²SCAN+rVV10": -1.16, "rev-vdW-DF2": -0.91, "optB88-vdW": -1.34, "HSE06-D3(BJ)": -1.36, "ωB97M-V": -1.27}, {"member": "HfCl₄ [hafnium tetrachloride]", "r²SCAN+rVV10": -2.91, "rev-vdW-DF2": -2.44, "optB88-vdW": -2.69, "HSE06-D3(BJ)": -3.28, "ωB97M-V": -3.19}, {"member": "MoCl₅ [molybdenum pentachloride]", "r²SCAN+rVV10": -2.7, "rev-vdW-DF2": -2.05, "optB88-vdW": -2.39, "HSE06-D3(BJ)": -3.26}, {"member": "MoO₂Cl₂ [dichlorodioxomolybdenum]", "r²SCAN+rVV10": -2.16, "rev-vdW-DF2": -1.82, "optB88-vdW": -2.04, "HSE06-D3(BJ)": -2.31}, {"member": "Ru(tmm)(CO)₃ [tricarbonyl(trimethylenemethane)ruthenium]", "r²SCAN+rVV10": -0.98, "rev-vdW-DF2": -0.8, "optB88-vdW": -1.1, "HSE06-D3(BJ)": -1.1, "ωB97M-V": -1.07}, {"member": "Zr(NMe₂)₄ [tetrakis(dimethylamido)zirconium]", "r²SCAN+rVV10": -2.15, "rev-vdW-DF2": -1.59, "optB88-vdW": -2.07, "HSE06-D3(BJ)": -2.31, "ωB97M-V": -2.46}]}, {"quantity": "the energy of the fastest reaction's top on the layer with one molecule missing, from the reactants, in eV", "methods_and_checks": ["Plane-wave PAW DFT on slabs in the DFT code. Learned potentials proposed the structures, r²SCAN+rVV10 converged them, and any other method is a single point on those. Energies have no zero-point terms. Each member has the fastest of its searched reactions, by transition-state theory at 250 °C and 10 Pa, so the sort can change along the series. A product can fall back until its by-product leaves, or until a further step uses it up, which is assumed to take a second. An H atom that splits off an arriving molecule on a metal is assumed not to return. The layer is one packing in a small periodic cell, on an ideal slab, and a missing molecule repeats in every cell. A real layer has a range of gaps, and boundaries and dirt, and can spread aside to make room. A co-reactant can also change it, as by hydrolysing a silane's remaining ligands. So these numbers don't say whether a real film grows. No barrier in a layer has been checked against a measurement. Forty cases on layers were searched again, from another seed and with twice the effort. In r²SCAN+rVV10, 76 bound states moved by 0.06 eV on average (5% of the binding), and three were lower by 0.2 to 0.9 eV. 126 reactions' tops moved by 0.15 eV (13% of their mean distance from the gas's level): 12 were lower by 0.2 to 1.3 eV, and 14 higher by 0.2 to 1.0. So the fastest rate at 250 °C moved over a hundredfold on 17 of 75 faces. Both searches share their potentials and their rules for sites, and can miss the same path. These are calculated steps on ideal slabs, and no forecast of whether or where a film grows, even where the methods agree. A rule that we built on such steps called 22 of 50 published cases of selective deposition rightly (44%), where always saying “no selectivity” gets 25."], "members": [{"member": "Hf(NMe₂)₄ [tetrakis(dimethylamido)hafnium]", "note": "O–H* + Hf(NMe₂)₄ → O–Hf(NMe₂)₃* + HNMe₂. Somewhere on its path other bonds changed too, or an inhibitor was pushed up.", "r²SCAN+rVV10": -2.07, "rev-vdW-DF2": -1.55, "optB88-vdW": -2.04, "HSE06-D3(BJ)": -2.25, "ωB97M-V": -2.3}, {"member": "HfCl₄ [hafnium tetrachloride]", "note": "O–H* + HfCl₄ → O–HfCl₃* + HCl. Its top is a constrained structure, and no saddle. The path was still rising at its top, so the true one may be higher, unless that rise was only the springs' strain. Somewhere on its path other bonds changed too, or an inhibitor was pushed up.", "r²SCAN+rVV10": -1.97, "rev-vdW-DF2": -1.62, "optB88-vdW": -1.85, "HSE06-D3(BJ)": -2.28, "ωB97M-V": -2.08}, {"member": "MoCl₅ [molybdenum pentachloride]", "note": "O–H* + MoCl₅ → O–MoCl₄* + HCl. Somewhere on its path other bonds changed too, or an inhibitor was pushed up.", "r²SCAN+rVV10": -2.01, "rev-vdW-DF2": -1.46, "optB88-vdW": -1.79, "HSE06-D3(BJ)": -2.58}, {"member": "MoO₂Cl₂ [dichlorodioxomolybdenum]", "note": "[C₆H₅N]H* + MoO₂Cl₂ → [C₆H₅N]MoO₂Cl* + HCl, where the inhibitor's group is in square brackets. It's taken to have no barrier, which DFT didn't test."}, {"member": "Ru(tmm)(CO)₃ [tricarbonyl(trimethylenemethane)ruthenium]", "note": "Ru(tmm)(CO)₃ → Ru(tmm)(CO)₂* + CO. Somewhere on its path other bonds changed too, or an inhibitor was pushed up.", "r²SCAN+rVV10": 0.88, "rev-vdW-DF2": 1.06, "optB88-vdW": 0.67, "HSE06-D3(BJ)": 0.75, "ωB97M-V": 0.71}, {"member": "Zr(NMe₂)₄ [tetrakis(dimethylamido)zirconium]", "note": "O–H* + Zr(NMe₂)₄ → O–Zr(NMe₂)₃* + HNMe₂. Somewhere on its path other bonds changed too, or an inhibitor was pushed up.", "r²SCAN+rVV10": -2.12, "rev-vdW-DF2": -1.61, "optB88-vdW": -2.12, "HSE06-D3(BJ)": -2.29, "ωB97M-V": -2.37}]}]}